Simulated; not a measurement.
{"formula": "AgBS2", "space_group": "R3c", "property": "infrared spectrum", "method": {"name": "r²SCAN, from the harmonic vibrations at Γ and the Born charges", "program": "dft", "known_error": "In our tests of r²SCAN on 200 measured infrared and Raman lines of 41 crystals, half of the frequencies were within 1.6% and nine in ten within 7%, soft ones worst, but no intensity was compared with a measurement."}, "notes": ["By symmetry, the optical modes are 11A1 + 23E, seen in both Raman and infrared spectra; and 12A2, seen in neither.", "Only a few kinds of bond are examined in naming a mode's motion, so it may also stretch others.", "The lines are at their harmonic, transverse frequencies. Stability away from Γ wasn't calculated. Intensities are areas, averaged over directions and for a mole of the formula as it's written. A relative one has the largest as 100, and is null where symmetry forbids the line. Brackets give the direction of the field that is absorbed. Only the main shares of the kinetic energy are given.", "The remaining notes are on the crystal's structure and ground state.", "r²SCAN puts Cu's and Ag's filled d levels too high, so such a compound's gap is typically 0.6 to 1.1 eV too narrow, and can close."], "caution": "The crystal's structure or ground state is in some doubt; see the notes after the results.", "structure": {"cell": {"a": 15.517, "c": 7.322}, "sites": [["Ag", "18b", 0.0131, 0.4686, 0], ["B", "18b", 0.021, 0.1208, 0.6265], ["S", "18b", 0.0429, 0.2461, 0.6417], ["S", "18b", 0.131, 0.0229, 0.1217]], "relaxed_in": "r²SCAN", "starting_structure": "a guess, made by putting other elements into another crystal's structure, and relaxing or resizing it with learned potentials"}, "values": {"infrared_active_lines": 34, "strongest_line_cm-1": 854, "its_intensity_km_per_mol": 584, "total_intensity_km_per_mol": 1335, "highest_polar_longitudinal_frequency_cm-1": 970, "lines": [{"frequency_cm-1": 28, "symmetry": "A2", "relative_intensity": null, "raman_active": false, "kinetic_energy": "Ag 93%"}, {"frequency_cm-1": 31, "symmetry": "E (⊥ c)", "relative_intensity": 0, "raman_active": true, "kinetic_energy": "Ag 82%, S 17%"}, {"frequency_cm-1": 37, "symmetry": "A1 (∥ c)", "relative_intensity": 0, "raman_active": true, "kinetic_energy": "Ag 89%"}, {"frequency_cm-1": 39, "symmetry": "E (⊥ c)", "relative_intensity": 0, "raman_active": true, "kinetic_energy": "Ag 89%"}, {"frequency_cm-1": 41, "symmetry": "E (⊥ c)", "relative_intensity": 0, "raman_active": true, "kinetic_energy": "Ag 90%"}, {"frequency_cm-1": 47, "symmetry": "A2", "relative_intensity": null, "raman_active": false, "kinetic_energy": "Ag 92%"}, {"frequency_cm-1": 52, "symmetry": "A1 (∥ c)", "relative_intensity": 0, "raman_active": true, "kinetic_energy": "Ag 86%"}, {"frequency_cm-1": 53, "symmetry": "E (⊥ c)", "relative_intensity": 0, "raman_active": true, "kinetic_energy": "Ag 73%, S 23%"}, {"frequency_cm-1": 66, "symmetry": "E (⊥ c)", "relative_intensity": 0, "raman_active": true, "kinetic_energy": "S 88%", "motion": "bends B₃S₆ groups"}, {"frequency_cm-1": 67, "symmetry": "A1 (∥ c)", "relative_intensity": 0, "raman_active": true, "kinetic_energy": "S 65%, Ag 26%"}, {"frequency_cm-1": 91, "symmetry": "E (⊥ c)", "relative_intensity": 0, "raman_active": true, "kinetic_energy": "Ag 71%, S 26%"}, {"frequency_cm-1": 104, "symmetry": "A2", "relative_intensity": null, "raman_active": false, "kinetic_energy": "S 47%, Ag 45%"}, {"frequency_cm-1": 107, "symmetry": "E (⊥ c)", "relative_intensity": 0, "raman_active": true, "kinetic_energy": "S 90%", "motion": "bends B₃S₆ groups"}, {"frequency_cm-1": 110, "symmetry": "E (⊥ c)", "relative_intensity": 0, "raman_active": true, "kinetic_energy": "S 66%, Ag 22%", "motion": "shifts B₃S₆ groups"}, {"frequency_cm-1": 119, "symmetry": "E (⊥ c)", "relative_intensity": 5, "raman_active": true, "kinetic_energy": "Ag 60%, S 36%"}, {"frequency_cm-1": 120, "symmetry": "A2", "relative_intensity": null, "raman_active": false, "kinetic_energy": "Ag 53%, S 42%"}, {"frequency_cm-1": 161, "symmetry": "A1 (∥ c)", "relative_intensity": 2, "raman_active": true, "kinetic_energy": "S 78%, Ag 16%", "motion": "stretches Ag–S"}, {"frequency_cm-1": 164, "symmetry": "A2", "relative_intensity": null, "raman_active": false, "kinetic_energy": "S 78%", "motion": "turns B₃S₆ groups"}, {"frequency_cm-1": 196, "symmetry": "E (⊥ c)", "relative_intensity": 0, "raman_active": true, "kinetic_energy": "S 77%, Ag 18%", "motion": "turns B₃S₆ groups"}, {"frequency_cm-1": 199, "symmetry": "A1 (∥ c)", "relative_intensity": 2, "raman_active": true, "kinetic_energy": "S 71%, Ag 22%", "motion": "stretches Ag–S"}, {"frequency_cm-1": 206, "symmetry": "A2", "relative_intensity": null, "raman_active": false, "kinetic_energy": "S 91%", "motion": "bends B₃S₆ groups"}, {"frequency_cm-1": 207, "symmetry": "E (⊥ c)", "relative_intensity": 0, "raman_active": true, "kinetic_energy": "S 87%", "motion": "turns B₃S₆ groups"}, {"frequency_cm-1": 238, "symmetry": "E (⊥ c)", "relative_intensity": 0, "raman_active": true, "kinetic_energy": "S 88%", "motion": "bends B₃S₆ groups"}, {"frequency_cm-1": 241, "symmetry": "E (⊥ c)", "relative_intensity": 2, "raman_active": true, "kinetic_energy": "S 87%", "motion": "bends B₃S₆ groups"}, {"frequency_cm-1": 283, "symmetry": "E (⊥ c)", "relative_intensity": 2, "raman_active": true, "kinetic_energy": "S 93%", "motion": "bends B₃S₆ groups"}, {"frequency_cm-1": 286, "symmetry": "E (⊥ c)", "relative_intensity": 1, "raman_active": true, "kinetic_energy": "S 94%", "motion": "bends B₃S₆ groups"}, {"frequency_cm-1": 311, "symmetry": "A1 (∥ c)", "relative_intensity": 0, "raman_active": true, "kinetic_energy": "S 88%", "motion": "bends B₃S₆ groups"}, {"frequency_cm-1": 317, "symmetry": "A2", "relative_intensity": null, "raman_active": false, "kinetic_energy": "S 87%", "motion": "bends B₃S₆ groups"}, {"frequency_cm-1": 326, "symmetry": "A2", "relative_intensity": null, "raman_active": false, "kinetic_energy": "S 91%", "motion": "bends B₃S₆ groups"}, {"frequency_cm-1": 331, "symmetry": "A1 (∥ c)", "relative_intensity": 0, "raman_active": true, "kinetic_energy": "S 89%", "motion": "bends B₃S₆ groups"}, {"frequency_cm-1": 380, "symmetry": "A1 (∥ c)", "relative_intensity": 1, "raman_active": true, "kinetic_energy": "B 82%, S 18%", "motion": "bends B₃S₆ groups"}, {"frequency_cm-1": 397, "symmetry": "A2", "relative_intensity": null, "raman_active": false, "kinetic_energy": "B 82%, S 18%", "motion": "bends B₃S₆ groups"}, {"frequency_cm-1": 409, "symmetry": "E (⊥ c)", "relative_intensity": 0, "raman_active": true, "kinetic_energy": "B 92%", "motion": "bends B₃S₆ groups"}, {"frequency_cm-1": 421, "symmetry": "E (⊥ c)", "relative_intensity": 0, "raman_active": true, "kinetic_energy": "B 92%", "motion": "bends B₃S₆ groups"}, {"frequency_cm-1": 430, "symmetry": "A2", "relative_intensity": null, "raman_active": false, "kinetic_energy": "S 99%", "motion": "stretches B–S symmetrically"}, {"frequency_cm-1": 431, "symmetry": "A1 (∥ c)", "relative_intensity": 0, "raman_active": true, "kinetic_energy": "S 100%", "motion": "stretches B–S symmetrically"}, {"frequency_cm-1": 479, "symmetry": "E (⊥ c)", "relative_intensity": 0, "raman_active": true, "kinetic_energy": "S 99%", "motion": "stretches B–S"}, {"frequency_cm-1": 481, "symmetry": "E (⊥ c)", "relative_intensity": 0, "raman_active": true, "kinetic_energy": "S 99%", "motion": "stretches B–S"}, {"frequency_cm-1": 838, "symmetry": "E (⊥ c)", "relative_intensity": 67, "raman_active": true, "kinetic_energy": "B 83%, S 17%", "motion": "stretches B–S"}, {"frequency_cm-1": 843, "symmetry": "A1 (∥ c)", "relative_intensity": 0, "raman_active": true, "kinetic_energy": "B 79%, S 21%", "motion": "stretches B–S antisymmetrically"}, {"frequency_cm-1": 845, "symmetry": "A2", "relative_intensity": null, "raman_active": false, "kinetic_energy": "B 79%, S 21%", "motion": "stretches B–S antisymmetrically"}, {"frequency_cm-1": 854, "symmetry": "E (⊥ c)", "relative_intensity": 100, "raman_active": true, "kinetic_energy": "B 83%, S 17%", "motion": "stretches B–S"}, {"frequency_cm-1": 909, "symmetry": "A2", "relative_intensity": null, "raman_active": false, "kinetic_energy": "B 88%", "motion": "stretches B–S"}, {"frequency_cm-1": 911, "symmetry": "A1 (∥ c)", "relative_intensity": 0, "raman_active": true, "kinetic_energy": "B 88%", "motion": "stretches B–S"}, {"frequency_cm-1": 946, "symmetry": "E (⊥ c)", "relative_intensity": 0, "raman_active": true, "kinetic_energy": "B 86%", "motion": "stretches B–S"}, {"frequency_cm-1": 961, "symmetry": "E (⊥ c)", "relative_intensity": 43, "raman_active": true, "kinetic_energy": "B 86%", "motion": "stretches B–S"}]}, "ground_state": {"method": "r²SCAN", "program": "dft", "energy_above_hull_meV_per_atom": 0, "magnetic_order": "none"}, "notes_on_the_results": {"notes": ["The Born charges, as means over directions and each element's atoms, are 1.00 for Ag, 1.49 for B and −1.24 for S. A line's dipole needn't follow from the mean Born charges, since their principal values run from 0.44 to 1.49 for Ag, from 0.15 to 2.74 for B and from −2.37 to −0.24 for S.", "The remaining notes are on the crystal's structure and ground state.", "Only estimates put some other structures of this formula higher, so one may still be lower. They rest partly on stored DFT results in the DFT code's r²SCAN+rVV10, shifted by a fit to the scale of the DFT code's r²SCAN, and partly on a structure that a learned potential relaxed, and DFT didn't."]}, "run_times": {"this_property": ["r²SCAN DFPT Γ-point phonons, permittivity and Born charges with their ground state (24 atoms, 32 k-points, further k-points of its own for the field's response): 95 s on 16 vCPUs (AMD EPYC)."]}}